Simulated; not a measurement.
{"series": "Thermal ALD on W(110) with SiH4", "what_changes": "the metal's precursor", "about": "These values are gathered from the members' own records, and the series may have further members that aren't given here. A pair of members is compared in the methods that have both. The methods disagree on it if two put it in opposite orders, each by more than any stated margin, and it's otherwise too close to tell if one is within that margin. Signs are counted likewise. A percentage is null where the mean size is within the margin. Agreement between methods doesn't show that they're right.", "quantities": [{"quantity": "the lowest temperature at which the film grows, limited or not, in K", "methods_and_checks": ["Our own mean-field simulations of thermal ALD on one face of the film, every 25 °C from 50 to 650 °C, with rate constants from plane-wave DFT: rev-vdW-DF2's structures and vibrations, and each functional's single points. Doses are 10 Pa of the precursor for 2 s and 100 Pa of each co-reactant for 10 s. optB88-vdW is close kin to rev-vdW-DF2, and RPBE has no dispersion, which can give a molecule a false barrier to landing. The model has only the film's own surface and buries free carbon only where a quantity says so, so it can miss the decomposition that ends a real window. It assumes that by-products never return, so that an uphill cycle can run, that a dose of Si or B limits itself, and that just one layer of a compound film can react in a cycle, and mixes freely. It also assumes that H and a co-reactant's own species don't crowd the precursor's, though in DFT's layers they do. Many windows rest on that, so a note gives rev-vdW-DF2's value with shared crowding where it differs. Each cycle has its own list of steps, whose choice can change a carbon-bearing precursor's growth hundreds of times, and decide whether there is any. A full layer can jam, since a step's products need their whole size in it, which can give a false lack of growth. Growth can be very sensitive to those sizes: making one residue 7% smaller cut one cycle's a hundredfold, and giving fragments that differ only in H their own sizes, in place of one, moved some onsets by over 200 K, in several functionals alike. Growth counts as the film's where it's near its composition, the precursor doesn't go on depositing with its residues, and no one foreign solid stays favoured, with over one atom a nm² of its foreign elements on the face, through all the doses (in unlimited growth, the precursor's) of the last cycle, or of most of the last ones where they swing. One usually is after some dose, so a real film may be impure. Growth doesn't count as self-limited where a longer dose of the precursor, or of a co-reactant with Al or Zn, was found to raise the deposit steeply, to several layers. All four functionals put every checked deposition from a halide, a carbonyl or RuO4 too far uphill, by about half of its enthalpy's mean size, so a lack of growth, or etching, may be false even where they agree. This model missed our pass mark against published processes (70% of each outcome right, and temperatures within 50 K, better than guessing their median and 75% in order). So did an earlier version, whose cases guided its changes. It ran at its own doses, on flat faces, and is fitted to no case, but wasn't built blind to any. Growth counted, self-limited or not, at any temperature that the paper tried, unless one foreign solid stayed favoured. The figures are rev-vdW-DF2's. Its new cases are too few for a pass. Of 6 processes that grew the metal, it grew it in 3, but all of those are just old cases with one more dose. In 6 that grew an oxide or a nitride, it grew no metal, but nothing else either. For 7 precursors, its temperatures of decomposition were a mean 219 K from the published ones (42% of the absolute temperature; +162 K with its sign), or 120 K (23%; +40 K) if their carbon can become graphite, against 85 K for guessing their median. Many of the published ones are only upper bounds, and one is disputed. On the old cases, which are no test of the changes, it grew the metal in 19 of the 24 that did (RPBE in 4, and rev-vdW-DF2 in 2 if every adsorbate crowds every other), and wrongly in 3 of the 11 that didn't. It was off by 78 K (16%; +58 K) in 18 lowest reported temperatures of growth, against 47 K for guessing, and by 267 K (50%; +255 K) in 8 of decomposition, or 126 K (24%; +37 K) with graphite, against 86 K. Temperatures outside 50 to 650 °C count as those ends, and without graphite 9 of the 15 precursors didn't decompose below 650 °C. Most of the processes that grew the metal burn the ligands of Ru, Rh or Ir, and none confirms the model's growth from a chloride, or of a silicide or an aluminide. The model also missed our pass mark on published processes for Co, Cu, Ni, Pt, W and four nitrides, with no silicide or aluminide among them. They were listed beforehand, but the model was then changed after runs on closely related cycles, and a few weren't calculated. In rev-vdW-DF2 it grew the metal in 13 of 15 that did (7 if every adsorbate crowds every other, and 4 in RPBE), though two of those were only a Cu precursor's own decomposition. The count stayed at 13 until more of nitrogen's steps were added, which made it 14, but that came after these results had been seen, so the gain is no test. It grew the metal in just 2 of 12 more that had been set aside as poorer tests. It grew a conducting nitride in 2 of 10 that did, and only from 450 °C. Of 28 that gave an oxide, another nitride or nothing, it wrongly grew the conductor in 11 (4 with that crowding), and nothing in 14. With O₂ or O₃ as the only co-reactant, all 12 processes of Co, Cu, Ni and W really gave oxides, but it gave the metal in 7. It was off by a mean 122 K (23% of the absolute temperature; +89 K with its sign) in 11 lowest reported temperatures of growth, most of all on the nitrides, against 79 K for guessing their median. In 11 temperatures of decomposition, many only bounds and none on Cu or Ni, it was off by 264 K (51%; +264 K), or 135 K (26%; +84 K) with graphite, against 66 K. Those figures count as 650 °C the 2 that didn't grow below that, and the 7 that didn't decompose (1 with graphite)."], "members": [{"member": "W((CH3)3CN)2(N(CH3)2)2", "note": "None up to 923 K in rev-vdW-DF2, r²SCAN+rVV10, optB88-vdW and RPBE. The precursor's carbon has no sink in the model's main runs, so any that stays shuts the face, and limits the growth by assumption. A lack of deposition by the precursor alone, or a window's upper end, is therefore no sign that it's stable. In the other limit, if its carbon can also become graphite with no barrier, which may be too easy, the precursor alone first goes on depositing at 450 °C in rev-vdW-DF2. Only bare C atoms and chains become graphite, so any other fragments can jam the face, and delay that by over 100 K."}, {"member": "WBr5", "note": "Perhaps lower in RPBE. With shared crowding, none. The cycles already deposit from 323 K in rev-vdW-DF2 (solid WSi2), 373 K in r²SCAN+rVV10 (solid WSi2) and 323 K in optB88-vdW (solid WSi2), and only the favouring of that solid keeps this from counting. How much of it would form wasn't calculated. At 300 °C rev-vdW-DF2 favours solid WSi2 after SiH4, by 0.72 eV an atom. The model keeps such atoms on top, for another dose to remove, so a real film may be less pure, or that solid. WBr4 (which is assumed to be as volatile as WCl4) leaves as fast as its vapour pressure in the model allows at 150 to 175 °C in rev-vdW-DF2; 75 and 125 °C in r²SCAN+rVV10; 150 to 225 °C in optB88-vdW. That rate is an upper bound, and the pressure can be several powers of ten off, so any etching, onset or end of growth there is unsure. ", "rev-vdW-DF2": 448.0, "r²SCAN+rVV10": 498.0, "optB88-vdW": 423.0, "RPBE": 323.0}, {"member": "WCl5", "note": "With shared crowding, none. The cycles already deposit from 398 K in rev-vdW-DF2 (solid WSi2) and 398 K in optB88-vdW (solid WSi2), and only the favouring of that solid keeps this from counting. How much of it would form wasn't calculated. At 350 °C rev-vdW-DF2 favours solid WCl3 after WCl5, by 0.10 eV an atom; and WSi2 after SiH4, by 0.71 eV an atom. The model keeps such atoms on top, for another dose to remove, so a real film may be less pure, or that solid. WCl4 leaves as fast as its vapour pressure in the model allows at 125 to 175 °C in rev-vdW-DF2; 75 °C in r²SCAN+rVV10; 150 to 225 °C in optB88-vdW. That rate is an upper bound, and the pressure can be several powers of ten off, so any etching, onset or end of growth there is unsure. Up to 400 °C the film is etched as WCl4 in only some functionals (400 °C in RPBE), so that may be their error.", "rev-vdW-DF2": 448.0, "r²SCAN+rVV10": 673.0, "optB88-vdW": 448.0, "RPBE": 623.0}, {"member": "WCl6", "note": "With shared crowding, 748 K. At 350 °C rev-vdW-DF2 favours solid WCl3 after WCl6, by 0.16 eV an atom; and WSi2 after SiH4, by 0.71 eV an atom. The model keeps such atoms on top, for another dose to remove, so a real film may be less pure, or that solid. WCl4 or WCl5 leaves as fast as its vapour pressure in the model allows at 125 °C in rev-vdW-DF2; 50 to 100 °C in optB88-vdW. That rate is an upper bound, and the pressure can be several powers of ten off, so any etching, onset or end of growth there is unsure.", "rev-vdW-DF2": 573.0, "r²SCAN+rVV10": 698.0, "optB88-vdW": 548.0, "RPBE": 548.0}, {"member": "WF6", "note": "With shared crowding, none. The cycles already deposit from 348 K in rev-vdW-DF2 (solid WSi2), 373 K in r²SCAN+rVV10 (solid WSi2), 323 K in optB88-vdW (solid WSi2) and 373 K in RPBE (solid WSi2), and only the favouring of that solid keeps this from counting. How much of it would form wasn't calculated. At 275 °C rev-vdW-DF2 favours solid WSi2 after SiH4, by 0.74 eV an atom. The model keeps such atoms on top, for another dose to remove, so a real film may be less pure, or that solid. ", "rev-vdW-DF2": 398.0, "r²SCAN+rVV10": 473.0, "optB88-vdW": 398.0, "RPBE": 423.0}, {"member": "WO2Cl2", "note": "None up to 923 K in rev-vdW-DF2, r²SCAN+rVV10 and optB88-vdW. With shared crowding, 873 K. The cycles already deposit from 848 K in rev-vdW-DF2 (solid SiO2), 848 K in optB88-vdW (solid SiO2) and 723 K in RPBE (solid SiO2), and only the favouring of that solid keeps this from counting. How much of it would form wasn't calculated. SiO or WO2Cl leaves as fast as its vapour pressure in the model allows at 550 to 650 °C in rev-vdW-DF2; 550 to 650 °C in optB88-vdW; 425 to 525 °C in RPBE. That rate is an upper bound, and the pressure can be several powers of ten off, so any etching, onset or end of growth there is unsure. In rev-vdW-DF2 WO2Cl2's dose is over 10,000 times its vapour pressure at 50 °C, so it would probably just condense there. The model doesn't let it, so any growth there may be false. Near or below the simulated amounts of O*, DFT's layers rebuild the face or react, so their saturation is unsure, and a real face may go on reacting.", "RPBE": 798.0}, {"member": "WOCl4", "note": "None up to 923 K in r²SCAN+rVV10. With shared crowding, 873 K. The cycles already deposit from 373 K in rev-vdW-DF2 (solid WSi2) and 373 K in optB88-vdW (solid WSi2), and only the favouring of that solid keeps this from counting. How much of it would form wasn't calculated. At 325 °C rev-vdW-DF2 favours solid WCl3 after WOCl4, by 0.11 eV an atom; and WSi2 after SiH4, by 0.73 eV an atom. The model keeps such atoms on top, for another dose to remove, so a real film may be less pure, or that solid. SiO or WCl4 or WO2Cl2 or WOCl3 leaves as fast as its vapour pressure in the model allows at 125 to 175 and 600 to 650 °C in rev-vdW-DF2; 75 °C in r²SCAN+rVV10; 75, 175 to 200 and 550 to 650 °C in optB88-vdW. That rate is an upper bound, and the pressure can be several powers of ten off, so any etching, onset or end of growth there is unsure.", "rev-vdW-DF2": 423.0, "optB88-vdW": 398.0, "RPBE": 623.0}, {"member": "WOF4", "note": "With shared crowding, 873 K. The cycles already deposit from 398 K in rev-vdW-DF2 (solid WSi2), 498 K in r²SCAN+rVV10 (solid SiO2), 423 K in optB88-vdW (solid SiO2) and 398 K in RPBE (solid WSi2), and only the favouring of that solid keeps this from counting. How much of it would form wasn't calculated. At 300 °C rev-vdW-DF2 favours solid WSi2 after SiH4, by 0.75 eV an atom. The model keeps such atoms on top, for another dose to remove, so a real film may be less pure, or that solid. SiO or WO2F2 leaves as fast as its vapour pressure in the model allows at 100 to 150 and 550 to 650 °C in rev-vdW-DF2; 200 to 275 °C in r²SCAN+rVV10; 150 to 225 and 550 to 650 °C in optB88-vdW. That rate is an upper bound, and the pressure can be several powers of ten off, so any etching, onset or end of growth there is unsure. At 100 to 125 °C in rev-vdW-DF2 the cycles don't settle, but swing, and their mean is given. Such swings need the model's uniform layer, and may not be real. Near or below the simulated amounts of O*, DFT's layers rebuild the face or react, so their saturation is unsure, and a real face may go on reacting.", "rev-vdW-DF2": 448.0, "r²SCAN+rVV10": 548.0, "optB88-vdW": 498.0, "RPBE": 448.0}], "agreement": {"margin": 25.0, "all methods but RPBE": {"on_each_member's_sign": {"agree": 6, "disagree": 0}, "on_each_pair's_order": {"agree": 6, "disagree": 1, "too_close_to_tell": 8}}, "all methods": {"on_each_member's_sign": {"agree": 6, "disagree": 0}, "on_each_pair's_order": {"agree": 4, "disagree": 5, "too_close_to_tell": 6}}, "optB88-vdW against rev-vdW-DF2": {"on_each_member's_sign": {"agree": 6, "disagree": 0}, "on_each_pair's_order": {"agree": 7, "disagree": 0, "too_close_to_tell": 8}, "mean_difference": -4.17, "mean_absolute_difference_as_percent_of_the_mean_size": 4.6, "mean_absolute_difference_in_changes_between_members_as_percent_of_their_mean_size": 50.0}, "r²SCAN+rVV10 against rev-vdW-DF2": {"on_each_member's_sign": {"agree": 5, "disagree": 0}, "on_each_pair's_order": {"agree": 5, "disagree": 0, "too_close_to_tell": 5}, "mean_difference": 115.0, "mean_absolute_difference_as_percent_of_the_mean_size": 24.8, "mean_absolute_difference_in_changes_between_members_as_percent_of_their_mean_size": 114.3}, "RPBE against rev-vdW-DF2": {"on_each_member's_sign": {"agree": 6, "disagree": 0}, "on_each_pair's_order": {"agree": 4, "disagree": 3, "too_close_to_tell": 8}, "mean_difference": 41.7, "mean_absolute_difference_as_percent_of_the_mean_size": 20.1, "mean_absolute_difference_in_changes_between_members_as_percent_of_their_mean_size": 236.8}}}, {"quantity": "the width of the film's window of self-limited growth up to 400 °C, in K (25 for each temperature in it)", "methods_and_checks": ["Our own mean-field simulations of thermal ALD on one face of the film, every 25 °C from 50 to 650 °C, with rate constants from plane-wave DFT: rev-vdW-DF2's structures and vibrations, and each functional's single points. Doses are 10 Pa of the precursor for 2 s and 100 Pa of each co-reactant for 10 s. optB88-vdW is close kin to rev-vdW-DF2, and RPBE has no dispersion, which can give a molecule a false barrier to landing. The model has only the film's own surface and buries free carbon only where a quantity says so, so it can miss the decomposition that ends a real window. It assumes that by-products never return, so that an uphill cycle can run, that a dose of Si or B limits itself, and that just one layer of a compound film can react in a cycle, and mixes freely. It also assumes that H and a co-reactant's own species don't crowd the precursor's, though in DFT's layers they do. Many windows rest on that, so a note gives rev-vdW-DF2's value with shared crowding where it differs. Each cycle has its own list of steps, whose choice can change a carbon-bearing precursor's growth hundreds of times, and decide whether there is any. A full layer can jam, since a step's products need their whole size in it, which can give a false lack of growth. Growth can be very sensitive to those sizes: making one residue 7% smaller cut one cycle's a hundredfold, and giving fragments that differ only in H their own sizes, in place of one, moved some onsets by over 200 K, in several functionals alike. Growth counts as the film's where it's near its composition, the precursor doesn't go on depositing with its residues, and no one foreign solid stays favoured, with over one atom a nm² of its foreign elements on the face, through all the doses (in unlimited growth, the precursor's) of the last cycle, or of most of the last ones where they swing. One usually is after some dose, so a real film may be impure. Growth doesn't count as self-limited where a longer dose of the precursor, or of a co-reactant with Al or Zn, was found to raise the deposit steeply, to several layers. All four functionals put every checked deposition from a halide, a carbonyl or RuO4 too far uphill, by about half of its enthalpy's mean size, so a lack of growth, or etching, may be false even where they agree. This model missed our pass mark against published processes (70% of each outcome right, and temperatures within 50 K, better than guessing their median and 75% in order). So did an earlier version, whose cases guided its changes. It ran at its own doses, on flat faces, and is fitted to no case, but wasn't built blind to any. Growth counted, self-limited or not, at any temperature that the paper tried, unless one foreign solid stayed favoured. The figures are rev-vdW-DF2's. Its new cases are too few for a pass. Of 6 processes that grew the metal, it grew it in 3, but all of those are just old cases with one more dose. In 6 that grew an oxide or a nitride, it grew no metal, but nothing else either. For 7 precursors, its temperatures of decomposition were a mean 219 K from the published ones (42% of the absolute temperature; +162 K with its sign), or 120 K (23%; +40 K) if their carbon can become graphite, against 85 K for guessing their median. Many of the published ones are only upper bounds, and one is disputed. On the old cases, which are no test of the changes, it grew the metal in 19 of the 24 that did (RPBE in 4, and rev-vdW-DF2 in 2 if every adsorbate crowds every other), and wrongly in 3 of the 11 that didn't. It was off by 78 K (16%; +58 K) in 18 lowest reported temperatures of growth, against 47 K for guessing, and by 267 K (50%; +255 K) in 8 of decomposition, or 126 K (24%; +37 K) with graphite, against 86 K. Temperatures outside 50 to 650 °C count as those ends, and without graphite 9 of the 15 precursors didn't decompose below 650 °C. Most of the processes that grew the metal burn the ligands of Ru, Rh or Ir, and none confirms the model's growth from a chloride, or of a silicide or an aluminide. The model also missed our pass mark on published processes for Co, Cu, Ni, Pt, W and four nitrides, with no silicide or aluminide among them. They were listed beforehand, but the model was then changed after runs on closely related cycles, and a few weren't calculated. In rev-vdW-DF2 it grew the metal in 13 of 15 that did (7 if every adsorbate crowds every other, and 4 in RPBE), though two of those were only a Cu precursor's own decomposition. The count stayed at 13 until more of nitrogen's steps were added, which made it 14, but that came after these results had been seen, so the gain is no test. It grew the metal in just 2 of 12 more that had been set aside as poorer tests. It grew a conducting nitride in 2 of 10 that did, and only from 450 °C. Of 28 that gave an oxide, another nitride or nothing, it wrongly grew the conductor in 11 (4 with that crowding), and nothing in 14. With O₂ or O₃ as the only co-reactant, all 12 processes of Co, Cu, Ni and W really gave oxides, but it gave the metal in 7. It was off by a mean 122 K (23% of the absolute temperature; +89 K with its sign) in 11 lowest reported temperatures of growth, most of all on the nitrides, against 79 K for guessing their median. In 11 temperatures of decomposition, many only bounds and none on Cu or Ni, it was off by 264 K (51%; +264 K), or 135 K (26%; +84 K) with graphite, against 66 K. Those figures count as 650 °C the 2 that didn't grow below that, and the 7 that didn't decompose (1 with graphite)."], "members": [{"member": "W((CH3)3CN)2(N(CH3)2)2", "note": "The precursor's carbon has no sink in the model's main runs, so any that stays shuts the face, and limits the growth by assumption. A lack of deposition by the precursor alone, or a window's upper end, is therefore no sign that it's stable. In the other limit, if its carbon can also become graphite with no barrier, which may be too easy, the precursor alone first goes on depositing at 450 °C in rev-vdW-DF2. Only bare C atoms and chains become graphite, so any other fragments can jam the face, and delay that by over 100 K.", "rev-vdW-DF2": 0.0, "r²SCAN+rVV10": 0.0, "optB88-vdW": 0.0, "RPBE": 0.0}, {"member": "WBr5", "note": "With shared crowding, 0 K. At 300 °C rev-vdW-DF2 favours solid WSi2 after SiH4, by 0.72 eV an atom. The model keeps such atoms on top, for another dose to remove, so a real film may be less pure, or that solid. WBr4 (which is assumed to be as volatile as WCl4) leaves as fast as its vapour pressure in the model allows at 150 to 175 °C in rev-vdW-DF2; 75 and 125 °C in r²SCAN+rVV10; 150 to 225 °C in optB88-vdW. That rate is an upper bound, and the pressure can be several powers of ten off, so any etching, onset or end of growth there is unsure. ", "rev-vdW-DF2": 250.0, "r²SCAN+rVV10": 200.0, "optB88-vdW": 275.0, "RPBE": 375.0}, {"member": "WCl5", "note": "With shared crowding, 0 K. At 350 °C rev-vdW-DF2 favours solid WCl3 after WCl5, by 0.10 eV an atom; and WSi2 after SiH4, by 0.71 eV an atom. The model keeps such atoms on top, for another dose to remove, so a real film may be less pure, or that solid. WCl4 leaves as fast as its vapour pressure in the model allows at 125 to 175 °C in rev-vdW-DF2; 75 °C in r²SCAN+rVV10; 150 to 225 °C in optB88-vdW. That rate is an upper bound, and the pressure can be several powers of ten off, so any etching, onset or end of growth there is unsure. Up to 400 °C the film is etched as WCl4 in only some functionals (400 °C in RPBE), so that may be their error.", "rev-vdW-DF2": 150.0, "r²SCAN+rVV10": 25.0, "optB88-vdW": 250.0, "RPBE": 50.0}, {"member": "WCl6", "note": "With shared crowding, 0 K. At 350 °C rev-vdW-DF2 favours solid WCl3 after WCl6, by 0.16 eV an atom; and WSi2 after SiH4, by 0.71 eV an atom. The model keeps such atoms on top, for another dose to remove, so a real film may be less pure, or that solid. WCl4 or WCl5 leaves as fast as its vapour pressure in the model allows at 125 °C in rev-vdW-DF2; 50 to 100 °C in optB88-vdW. That rate is an upper bound, and the pressure can be several powers of ten off, so any etching, onset or end of growth there is unsure.", "rev-vdW-DF2": 125.0, "r²SCAN+rVV10": 0.0, "optB88-vdW": 150.0, "RPBE": 150.0}, {"member": "WF6", "note": "With shared crowding, 0 K. At 275 °C rev-vdW-DF2 favours solid WSi2 after SiH4, by 0.74 eV an atom. The model keeps such atoms on top, for another dose to remove, so a real film may be less pure, or that solid. ", "rev-vdW-DF2": 300.0, "r²SCAN+rVV10": 225.0, "optB88-vdW": 300.0, "RPBE": 275.0}, {"member": "WO2Cl2", "note": "SiO or WO2Cl leaves as fast as its vapour pressure in the model allows at 550 to 650 °C in rev-vdW-DF2; 550 to 650 °C in optB88-vdW; 425 to 525 °C in RPBE. That rate is an upper bound, and the pressure can be several powers of ten off, so any etching, onset or end of growth there is unsure. In rev-vdW-DF2 WO2Cl2's dose is over 10,000 times its vapour pressure at 50 °C, so it would probably just condense there. The model doesn't let it, so any growth there may be false. Near or below the simulated amounts of O*, DFT's layers rebuild the face or react, so their saturation is unsure, and a real face may go on reacting.", "rev-vdW-DF2": 0.0, "r²SCAN+rVV10": 0.0, "optB88-vdW": 0.0, "RPBE": 0.0}, {"member": "WOCl4", "note": "With shared crowding, 0 K. At 325 °C rev-vdW-DF2 favours solid WCl3 after WOCl4, by 0.11 eV an atom; and WSi2 after SiH4, by 0.73 eV an atom. The model keeps such atoms on top, for another dose to remove, so a real film may be less pure, or that solid. SiO or WCl4 or WO2Cl2 or WOCl3 leaves as fast as its vapour pressure in the model allows at 125 to 175 and 600 to 650 °C in rev-vdW-DF2; 75 °C in r²SCAN+rVV10; 75, 175 to 200 and 550 to 650 °C in optB88-vdW. That rate is an upper bound, and the pressure can be several powers of ten off, so any etching, onset or end of growth there is unsure.", "rev-vdW-DF2": 175.0, "r²SCAN+rVV10": 0.0, "optB88-vdW": 250.0, "RPBE": 75.0}, {"member": "WOF4", "note": "With shared crowding, 0 K. At 300 °C rev-vdW-DF2 favours solid WSi2 after SiH4, by 0.75 eV an atom. The model keeps such atoms on top, for another dose to remove, so a real film may be less pure, or that solid. SiO or WO2F2 leaves as fast as its vapour pressure in the model allows at 100 to 150 and 550 to 650 °C in rev-vdW-DF2; 200 to 275 °C in r²SCAN+rVV10; 150 to 225 and 550 to 650 °C in optB88-vdW. That rate is an upper bound, and the pressure can be several powers of ten off, so any etching, onset or end of growth there is unsure. At 100 to 125 °C in rev-vdW-DF2 the cycles don't settle, but swing, and their mean is given. Such swings need the model's uniform layer, and may not be real. Near or below the simulated amounts of O*, DFT's layers rebuild the face or react, so their saturation is unsure, and a real face may go on reacting.", "rev-vdW-DF2": 250.0, "r²SCAN+rVV10": 150.0, "optB88-vdW": 200.0, "RPBE": 250.0}], "agreement": {"margin": 25.0, "all methods but RPBE": {"on_each_member's_sign": {"agree": 3, "disagree": 0, "too_close_to_tell": 5}, "on_each_pair's_order": {"agree": 12, "disagree": 2, "too_close_to_tell": 14}}, "all methods": {"on_each_member's_sign": {"agree": 3, "disagree": 0, "too_close_to_tell": 5}, "on_each_pair's_order": {"agree": 11, "disagree": 5, "too_close_to_tell": 12}}, "r²SCAN+rVV10 against rev-vdW-DF2": {"on_each_member's_sign": {"agree": 3, "disagree": 0, "too_close_to_tell": 5}, "on_each_pair's_order": {"agree": 16, "disagree": 0, "too_close_to_tell": 12}, "mean_difference": -81.2, "mean_absolute_difference_as_percent_of_the_mean_size": 52.0, "mean_absolute_difference_in_changes_between_members_as_percent_of_their_mean_size": 56.0}, "optB88-vdW against rev-vdW-DF2": {"on_each_member's_sign": {"agree": 6, "disagree": 0, "too_close_to_tell": 2}, "on_each_pair's_order": {"agree": 19, "disagree": 2, "too_close_to_tell": 7}, "mean_difference": 21.9, "mean_absolute_difference_as_percent_of_the_mean_size": 22.0, "mean_absolute_difference_in_changes_between_members_as_percent_of_their_mean_size": 40.7}, "RPBE against rev-vdW-DF2": {"on_each_member's_sign": {"agree": 6, "disagree": 0, "too_close_to_tell": 2}, "on_each_pair's_order": {"agree": 21, "disagree": 2, "too_close_to_tell": 5}, "mean_difference": -9.38, "mean_absolute_difference_as_percent_of_the_mean_size": 30.0, "mean_absolute_difference_in_changes_between_members_as_percent_of_their_mean_size": 60.7}}}]}